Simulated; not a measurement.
{"title": "Diffusion of N through β-Ta, as an interstitial", "series": ["Light impurities in β-Ta, between the sites", "N in elemental metals, between the sites"], "method": "Plane-wave PAW DFT in VASP 6.6.1, in a neutral periodic cell of the ideal crystal, of fixed size, with no spin–orbit coupling. The supercells have no spin, though PBEsol tested the guest's main structures for a moment. The learned potentials PET-OMat-S 1.0 and PET-MAD-S 1.6 proposed structures and shaped the optimiser's steps, and give none of the values. r²SCAN relaxed them with quicker settings: a coarse 2×2×2 k-mesh, a smearing of 0.2 eV, a cutoff of 400 eV, and softer PAW datasets, some with fewer semicore shells. Those also gave the guest's force constants, by central differences with the host held still. Its final energies are single points at 500 eV, with the recommended or harder datasets, on a 4×4×4 mesh in the coarse mesh's density (Harris's energy), extrapolated from a smearing of 0.1 eV to none. For those each structure was given any symmetry that it had within 0.1 Å, and stretched to those datasets' lattice, which was relaxed at 800 eV. r²SCAN+rVV10, PBEsol and RPBE gave single points at those structures on the coarse mesh, stretched to each one's own lattice (for r²SCAN+rVV10 only to first order, by the pressure), and take r²SCAN's correction for the mesh and its force constants. Each relaxed its own gases and elements.", "search": "Between them the potentials found 17 forms and tried 117 paths. r²SCAN's runs on those that could matter numbered 33 for single points, 6 for relaxations and 12 for searches for saddles. Each new saddle that converged was followed down to its ends. Twenty random cases were searched again, harder and from another seed but with the same potentials. They gave no path that was over 0.02 eV (1%) lower. The guest may push out a host atom that stays near, but the crystal has no other defect. In a real film, grain boundaries are often much faster than the lattice.", "definitions": "A migration barrier is the highest saddle of the lowest path found on which the guest can travel without end in those directions, over its lowest form. Directions are on the conventional cell's three axes. The diffusivity is a lone interstitial's, from harmonic transition-state theory for each hop found, summed over the crystal's network of them. It counts only the guest's own vibrations, and leaves out the host's, tunnelling, recrossing, expansion, melting and changes of phase. The theory fails where a barrier is under a few kT, and an error of 0.1 eV is 0.75 decades at 400 °C. The activation energy and D₀ are those of the tangent to ln D against 1/kT. The permeability is the interstitials' steady flux times a film's thickness, with 1 bar of each named gas on one side and no guest on the other. It assumes a dilute solution, surfaces in equilibrium with the gases, and that no compound of the guest forms, so under a reactive gas it's only a coefficient, to be scaled down to the guest's real activity. A relaxation volume is the defect's swelling of the crystal at a fixed shape: the rise in the cell's pressure times its volume, over the bulk modulus for an even scaling of the perfect crystal. A free crystal's can differ much where the crystal is anisotropic or its atoms shift under pressure, and a small one even in sign. The strain energy is roughly what the even swelling would release, and hasn't been taken off.", "known_errors": "The main method was set against measurements of B, C, N or O in metals, few of which are the metals of chips: 17 activation energies were off by 11% on average (0.16 eV, at worst 0.59, and 8 too high), and their changes between hosts by 43%, with the right sign in 26 of the 27 large ones; 14 diffusivities were off by 1.3 decades on average (at worst 2.8, and 2 too high). That missed our marks for the diffusivities. Any other quantity here is unchecked. In tests, a still finer mesh moved barriers by up to 0.04 eV (3%) in eight cases, harder datasets at 600 eV by up to 0.01 eV (1%) in six, and a self-consistent density by as much in five. The fine mesh's own correction can be 0.2 eV (about 10%), so the path that the coarse one chose may not be quite the lowest. The cell's size wasn't tested. Relaxation volumes come from the coarse mesh, and were up to 12% off for five interstitials, and probably about 20% for copper's vacancy, though one doubtful test gave 50%. A hop that seemed to lie well under the highest had only one single point, which can miss its top.", "host": {"name": "β-Ta", "structure": "σ type (the β phase)", "space_group": "P4_2/mnm (136)", "r²SCAN lattice constants, Å": [10.221, 10.221, 5.308], "r²SCAN bulk modulus, under a uniform stretch with no relaxation, GPa": 206, "supercell": "120 sites, about 14 Å or more from their images"}, "traps": "In r²SCAN, a vacancy binds this guest by 0.66 eV. Such traps lower the effective diffusivity, but not the steady permeation by interstitials.", "values": {"migration barrier within the (0 0 1) plane, eV": {"static": {"r²SCAN": 0.81, "r²SCAN+rVV10": 0.83, "PBEsol": 0.75, "RPBE": 0.75}, "with zero-point energies": {"r²SCAN": 0.78, "r²SCAN+rVV10": 0.8, "PBEsol": 0.71, "RPBE": 0.71}}, "migration barrier in all three dimensions, eV": {"static": {"r²SCAN": 0.86, "r²SCAN+rVV10": 0.86, "PBEsol": 0.75, "RPBE": 0.77}, "with zero-point energies": {"r²SCAN": 0.83, "r²SCAN+rVV10": 0.83, "PBEsol": 0.71, "RPBE": 0.73}}, "agreement": "r²SCAN, r²SCAN+rVV10, PBEsol and RPBE put the lowest static barrier from 0.75 to 0.83 eV, a spread of 10% of r²SCAN's value.", "diffusivity in the fastest direction": {"direction, in r²SCAN at 400 °C": "within the (0 0 1) plane", "log₁₀ D, with D in m²/s": {"100 °C": {"r²SCAN": -16.6, "r²SCAN+rVV10": -16.7, "PBEsol": -16.0, "RPBE": -15.6}, "400 °C": {"r²SCAN": -12.0, "r²SCAN+rVV10": -12.1, "PBEsol": -11.7, "RPBE": -11.5}, "800 °C": {"r²SCAN": -9.9, "r²SCAN+rVV10": -10.0, "PBEsol": -9.8, "RPBE": -9.6}}, "activation energy at 400 °C, eV": {"r²SCAN": 0.75, "r²SCAN+rVV10": 0.76, "PBEsol": 0.7, "RPBE": 0.67}, "log₁₀ D₀ at 400 °C, with D₀ in m²/s": {"r²SCAN": -6.4, "r²SCAN+rVV10": -6.3, "PBEsol": -6.5, "RPBE": -6.4}}, "diffusivity in the slowest direction": {"direction, in r²SCAN at 400 °C": "along [0 0 1]", "log₁₀ D, with D in m²/s": {"100 °C": {"r²SCAN": -18.3, "r²SCAN+rVV10": -18.2, "PBEsol": -16.5, "RPBE": -16.9}, "400 °C": {"r²SCAN": -13.1, "r²SCAN+rVV10": -13.1, "PBEsol": -12.2, "RPBE": -12.4}, "800 °C": {"r²SCAN": -10.7, "r²SCAN+rVV10": -10.7, "PBEsol": -10.2, "RPBE": -10.2}}, "activation energy at 400 °C, eV": {"r²SCAN": 0.87, "r²SCAN+rVV10": 0.86, "PBEsol": 0.72, "RPBE": 0.76}, "log₁₀ D₀ at 400 °C, with D₀ in m²/s": {"r²SCAN": -6.6, "r²SCAN+rVV10": -6.7, "PBEsol": -6.8, "RPBE": -6.7}}, "log₁₀ of the permeability in the fastest direction, in atoms m⁻¹ s⁻¹": {"under N₂": {"100 °C": {"r²SCAN": 35.5, "r²SCAN+rVV10": 37.1, "PBEsol": 36.5, "RPBE": 28.1}, "400 °C": {"r²SCAN": 27.7, "r²SCAN+rVV10": 28.6, "PBEsol": 28.2, "RPBE": 23.5}, "800 °C": {"r²SCAN": 24.1, "r²SCAN+rVV10": 24.7, "PBEsol": 24.3, "RPBE": 21.4}}, "under NH₃ and H₂": {"100 °C": {"r²SCAN": 32.2, "r²SCAN+rVV10": 33.7, "PBEsol": 30.0, "RPBE": 27.0}, "400 °C": {"r²SCAN": 28.5, "r²SCAN+rVV10": 29.3, "PBEsol": 27.1, "RPBE": 25.5}, "800 °C": {"r²SCAN": 26.8, "r²SCAN+rVV10": 27.4, "PBEsol": 25.9, "RPBE": 24.9}}}}, "the lowest form, in r²SCAN": {"note": "This is the lowest form only without vibrations. With zero-point energies one whose nearest atoms are 7 Ta lies 0.01 eV under it, and the values with vibrations count that one.", "form": "The guest lies 1.83 Å from the nearest site, which is one of Ta.", "guest's nearest atoms' distances, Å": {"Ta": [2.05, 2.06, 2.07, 2.15, 2.15]}, "guest's Bader charge, e": -1.7, "guest's Bader volume, Å³": 9.8, "quanta of the guest's vibrations, meV": [58, 63, 73], "relaxation volume, Å³": 7.6, "strain energy of the fixed cell, eV": 0.02, "atoms around the guest (x y z from it, Å)": "Ta -0.50 -1.29 -1.51; Ta 1.36 -0.23 1.53; Ta -1.01 1.80 0.02; Ta -1.50 -0.87 1.27; Ta 1.54 0.85 -1.25; Ta 2.20 -1.97 -1.42; Ta 0.59 -2.90 1.44; Ta -1.03 1.78 -2.67; Ta -0.99 1.77 2.70"}, "the highest saddle for travel within the (0 0 1) plane, in r²SCAN": {"on a hop in which": "the guest moves 2.27 Å", "form": "The guest lies 1.62 Å from the nearest site, which is one of Ta.", "guest's nearest atoms' distances, Å": {"Ta": [2.01, 2.03, 2.16, 2.25, 2.29]}, "guest's Bader charge, e": -1.67, "guest's Bader volume, Å³": 10.3, "quanta of the guest's vibrations across the path, meV": [47, 79], "relaxation volume, Å³": 6.9, "strain energy of the fixed cell, eV": 0.01, "atoms around the guest (x y z from it, Å)": "Ta 1.74 -0.44 0.90; Ta -1.00 1.61 -0.74; Ta -1.61 -1.27 -0.69; Ta -1.07 0.36 1.95; Ta 1.31 -0.39 -1.83; Ta 1.98 2.21 -0.52; Ta -0.44 -2.32 2.07; Ta 0.89 2.54 2.17"}, "the highest saddle for travel in all three dimensions, in r²SCAN": {"on a hop in which": "the guest moves 1.46 Å", "form": "The guest lies 1.64 Å from the nearest site, which is one of Ta.", "guest's nearest atoms' distances, Å": {"Ta": [1.98, 2.15, 2.15, 2.31, 2.31]}, "guest's Bader charge, e": -1.64, "guest's Bader volume, Å³": 10.5, "quanta of the guest's vibrations across the path, meV": [38, 83], "relaxation volume, Å³": 5.1, "strain energy of the fixed cell, eV": 0.01, "atoms around the guest (x y z from it, Å)": "Ta 1.40 -1.40 0.00; Ta -1.17 1.17 -1.38; Ta -1.17 1.17 1.38; Ta -1.51 -1.75 0.00; Ta 1.75 1.51 0.00; Ta -0.40 -1.56 -2.73; Ta 1.56 0.40 -2.73; Ta -0.40 -1.56 2.73; Ta 1.56 0.40 2.73"}, "path": {"about": "These hops can be repeated without end, with any steps between forms that differ by under 0.35 Å, which are taken to have no barrier and aren't listed. Energies here are r²SCAN's with the quicker settings, which can be 0.1 eV or more off, over form A, which is the lowest. A form with no energy wasn't fully relaxed in DFT, and its shape may be a learned potential's.", "forms": {"A": {"energy, eV": 0.0, "form": "The guest lies 1.83 Å from the nearest site, which is one of Ta.", "guest's nearest atoms' distances, Å": {"Ta": [2.05, 2.06, 2.07, 2.15, 2.15]}}, "B": {"energy, eV": 0.0, "form": "The guest lies 1.66 Å from the nearest site, which is one of Ta.", "guest's nearest atoms' distances, Å": {"Ta": [1.99, 2.01, 2.4, 2.4, 2.49, 2.49, 2.5]}}, "C": {"energy, eV": 0.62, "form": "The guest lies 1.47 Å from the nearest site, which is one of Ta.", "guest's nearest atoms' distances, Å": {"Ta": [1.96, 1.99, 2.27, 2.32, 2.39]}}, "D": {"energy, eV": 0.48, "form": "The guest lies 1.66 Å from the nearest site, which is one of Ta.", "guest's nearest atoms' distances, Å": {"Ta": [1.98, 2.0, 2.13, 2.2, 2.28]}}, "E": {"energy, eV": null, "form": "The guest lies 1.62 Å from the nearest site, which is one of Ta.", "guest's nearest atoms' distances, Å": {"Ta": [1.99, 2.0, 2.34, 2.38, 2.41, 2.53]}}, "F": {"energy, eV": 0.23, "form": "The guest lies 1.61 Å from the nearest site, which is one of Ta.", "guest's nearest atoms' distances, Å": {"Ta": [1.98, 2.0, 2.35, 2.44, 2.49, 2.56]}}}, "hops": [{"from": "A", "to": "B", "in which": "the guest moves 2.24 Å", "top, eV": 0.67}, {"from": "B", "to": "C", "in which": "the guest moves 1.25 Å", "top, eV": 0.68}, {"from": "C", "to": "D", "in which": "the guest moves 0.89 Å", "top, eV": 0.62}, {"from": "D", "to": "E", "top, eV": null, "note": "No saddle was shown to join these forms. The path is a learned potential's or a straight one, which DFT checked only by single points."}, {"from": "F", "to": "A", "in which": "the guest moves 2.27 Å", "top, eV": 0.78}]}, "run_times": ["a perfect crystal, relaxed in r²SCAN in VASP, 3 runs (1 to 30 atoms): 60 to 4,807 s each on 32 vCPUs (AMD EPYC).", "a perfect crystal, relaxed in PBEsol in VASP, 2 runs (1 to 30 atoms): 65 to 2,966 s each on 32 vCPUs (AMD EPYC, Intel Xeon).", "a perfect crystal, relaxed in RPBE in VASP, 2 runs (1 to 30 atoms): 53 to 4,966 s each on 32 vCPUs (AMD EPYC, Intel Xeon).", "a perfect crystal, relaxed in r²SCAN+rVV10 in VASP, 2 runs (1 to 30 atoms): 73 to 3,848 s each on 32 vCPUs (AMD EPYC).", "a reference gas, relaxed in r²SCAN in VASP, with its vibrations, 3 runs (2 to 4 atoms): 197 to 542 s each on 16 vCPUs (AMD EPYC).", "a reference gas, relaxed in PBEsol in VASP, with its vibrations, 3 runs (2 to 4 atoms): 131 to 211 s each on 16 vCPUs (AMD EPYC).", "a reference gas, relaxed in RPBE in VASP, with its vibrations, 3 runs (2 to 4 atoms): 90 to 210 s each on 16 vCPUs (AMD EPYC).", "a reference gas, relaxed in r²SCAN+rVV10 in VASP, with its vibrations, 3 runs (2 to 4 atoms): 550 to 1,448 s each on 16 vCPUs (AMD EPYC).", "single points in r²SCAN and r²SCAN+rVV10 in VASP, with Bader charges by critic2, and r²SCAN's levels on the fine mesh, 9 runs (120 to 121 atoms): 5,773 to 11,131 s each on 32 vCPUs (AMD EPYC, Intel Xeon).", "a PBEsol single point in VASP, on the coarse mesh, 9 runs (120 to 121 atoms): 1,361 to 2,390 s each on 16 vCPUs (AMD EPYC, Intel Xeon).", "a RPBE single point in VASP, on the coarse mesh, 9 runs (120 to 121 atoms): 1,338 to 2,169 s each on 16 vCPUs (AMD EPYC, Intel Xeon).", "a search for forms and paths with the learned potential PET-OMat-S 1.0, which only proposes structures (121 atoms): 760 s on 8 vCPUs (AMD EPYC).", "a search for forms and paths with the learned potential PET-MAD-S 1.6, which only proposes structures (121 atoms): 1,240 s on 8 vCPUs (AMD EPYC).", "the choice of the next runs, with any further paths from the learned potential PET-OMat-S 1.0, 8 runs: 2 to 419 s each on 4 vCPUs (AMD EPYC, Intel Xeon).", "a r²SCAN single point in VASP, to screen a proposed structure, 33 runs (121 atoms): 1,078 to 3,129 s each on 16 vCPUs (AMD EPYC, Intel Xeon).", "a r²SCAN relaxation in VASP, with the guest's force constants, 6 runs (121 atoms): 4,686 to 17,141 s each on 32 vCPUs (AMD EPYC, Intel Xeon).", "a r²SCAN search for a saddle in VASP, with the guest's force constants and a descent to its ends, 9 runs (121 atoms): 5,095 to 15,124 s each on 32 vCPUs (AMD EPYC, Intel Xeon).", "a r²SCAN search for a saddle in VASP, from an elastic band, with the guest's force constants and a descent to its ends, 3 runs (121 atoms): 14,195 to 63,394 s each on 32 vCPUs (AMD EPYC).", "PBEsol single points in VASP, with and without spin, 2 runs (121 atoms): 3,739 to 5,504 s each on 16 vCPUs (AMD EPYC, Intel Xeon)."]}